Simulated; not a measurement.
{"formula": "AgPtO3", "space_group": "Fd-3m", "property": "band gap", "method": {"name": "HSE06, without phonons or spin–orbit coupling", "program": "dft", "known_error": "In our tests HSE06 and r²SCAN disagreed on which magnets are half-metals, as on Co₂MnSi and Co₂FeSi, and we have no test of one spin's gap against measurement."}, "notes": ["HSE06 exaggerates a metal's splitting of the spins, and can make a half-metal of one that really has no such gap, or no moments.", "The calculation keeps the crystal's symmetry, so it could miss a gap that needs orbitals or charges to order, or atoms to pair.", "Spin–orbit coupling, which is left out, can open a gap in a partly filled 4d or 5d shell.", "The remaining notes are on the crystal's structure and ground state.", "Without a U, r²SCAN can turn an insulating oxide or halide with moments into a metal.", "r²SCAN can give a metal moments that are too large, or that the real one lacks, and can choose the wrong order."], "caution": "The crystal's structure or ground state is in some doubt; see the notes after the results.", "values": {"band_gap_eV": 0.0, "gap_of_one_spin_eV": 3.6}, "structure": {"origin_choice": 2, "cell": {"a": 10.036}, "sites": [["Ag", "16c", 0, 0, 0], ["Pt", "16d", 0.5, 0.5, 0.5], ["O", "48f", 0.4136, 0.125, 0.125]], "relaxed_in": "r²SCAN", "starting_structure": "a guess, made by putting other elements into another crystal's structure, and relaxing or resizing it with learned potentials"}, "ground_state": {"method": "r²SCAN", "program": "dft", "energy_above_hull_meV_per_atom": 36, "band_gap_eV": 0.0, "band_gap_with_spin_orbit_eV": 0.0, "magnetic_order": "ferromagnetic"}, "notes_on_the_results": {"notes": ["It is a half-metal in HSE06: the majority spin has a gap of 3.60 eV, with the Fermi level about 0.7 eV above the gap's lower edge.", "In r²SCAN it is a half-metal too.", "The remaining notes are on the crystal's structure and ground state.", "The crystal lies 36 meV per atom above another structure of this formula, one from our own calculations in space group Cmmm.", "The Ag and Pt ions lie on a symmetry axis and, by a rough count from the net moment, may have their d level partly filled, and no run started from a Jahn–Teller distortion that alternates from ion to ion. So r²SCAN could have missed a gap that needs such a distortion, or an order of the orbitals or charges."]}, "run_times": {"this_property": ["HSE06 single point with band energies (20 atoms, 4×4×4 k-mesh, bands at 3 k-points, spin-polarised): 80 s on 16 vCPUs (AMD EPYC).", "PBEsol+U single point (20 atoms, 2×2×2 k-mesh, spin-polarised): 7 s on 4 vCPUs (AMD EPYC).", "HSE06 single point (20 atoms, 4×4×4 k-mesh, spin-polarised): 40 s on 16 vCPUs (AMD EPYC).", "Together these used 32 vCPU-minutes."]}}